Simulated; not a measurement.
{"property": "energy of a planar fault", "host": "Os", "host_structure": "hcp", "fault": "coherent twin boundary on (1 0 -1 2)", "series": ["The coherent twin boundary on (1 0 -1 2) in hcp crystals", "Planar faults in hcp Os"], "definition": "The energy is the excess over the perfect crystal, for each unit of the fault's area. The crystal is mirrored across the boundary.", "method": "r²SCAN, with plane waves and PAW, in a periodic cell of 44 atoms with no vacuum, and two boundaries in its 35 Å. The learned potential PET-MAD relaxed 36 shaken starts, of which 32 covered the two sides' translations, and 4 in cells doubled in the plane. r²SCAN relaxed the ideal structure, the potential's lowest and a shake of the best, with the atoms and the cell's third vector free. No atom was added or removed. The plane waves faded out smoothly about a cutoff of 540 eV, with Gaussian smearing of 0.2 eV, and energies are taken to zero width. It was relaxed on 15×7×1 k-points, and its energy is on 30×13×3. The DFT code's search for lower electronic states ran on each final structure, on the coarser mesh, and included magnetic ones. PBEsol, RPBE and LDA repeated it as single points on r²SCAN's structures, at 330, 330 and 330 eV. The structures were scaled by 0.997 for PBEsol, 1.010 for RPBE and 0.992 for LDA, which brings the pure host to that functional's own volume. There is no spin–orbit coupling, and no vibration or temperature. Neighbours are listed out to 3.26 Å, or to 1.22 times the nearest one's distance if that is more.", "known_errors": "Boundaries of this sort haven't been checked against measurements. Cells half as long again moved 14 faults' energies by 1.2 mJ/m² (0.5%) on average, and at most by 9 (2.5%). A search with about three times the starts changed none of 19 boundaries drawn at random. A metal's expansion is an estimate, corrected by the finer mesh's stress and a guessed stiffness, and can differ by 0.05 Å from its relaxed structure's.", "fault_energy_mJ_per_m2": {"r2SCAN": 1318, "PBEsol": 1343, "RPBE": 1199, "LDA": 1372}, "agreement": "The methods agree on the sign. They span 173, or 13% of their mean size.", "at_the_fault_r2SCAN": {"energy_for_each_cell_of_the_plane_meV": 1444.9, "area_of_that_cell_ang2": 17.56, "on_the_coarser_mesh_mJ_per_m2": 1325, "expansion_along_the_normal_ang": 0.1, "nearest_inequivalent_atoms": [{"element": "Os", "height_ang": -5.09, "neighbours_ang": "1 Os at 2.663, 2 Os at 2.672, 3 Os at 2.688, 2 Os at 2.738, 4 Os at 2.747", "bader_charge_e": 0.0}, {"element": "Os", "height_ang": -4.6, "neighbours_ang": "1 Os at 2.628, 1 Os at 2.663, 4 Os at 2.669, 2 Os at 2.717, 2 Os at 2.738, 2 Os at 2.783", "bader_charge_e": 0.01}, {"element": "Os", "height_ang": -3.5, "neighbours_ang": "3 Os at 2.669, 1 Os at 2.678, 2 Os at 2.704, 2 Os at 2.738, 4 Os at 2.749", "bader_charge_e": 0.01}, {"element": "Os", "height_ang": -2.95, "neighbours_ang": "2 Os at 2.634, 2 Os at 2.672, 3 Os at 2.681, 2 Os at 2.738, 2 Os at 2.783, 1 Os at 2.965", "bader_charge_e": -0.01}, {"element": "Os", "height_ang": -1.98, "neighbours_ang": "2 Os at 2.562, 1 Os at 2.628, 2 Os at 2.634, 2 Os at 2.704, 2 Os at 2.738, 1 Os at 2.819, 2 Os at 2.981", "bader_charge_e": 0.0}, {"element": "Os", "height_ang": -1.33, "neighbours_ang": "1 Os at 2.664, 2 Os at 2.672, 2 Os at 2.682, 2 Os at 2.703, 2 Os at 2.738, 2 Os at 2.749, 1 Os at 2.819", "bader_charge_e": -0.02}, {"element": "Os", "height_ang": 0.0, "neighbours_ang": "4 Os at 2.562, 1 Os at 2.633, 4 Os at 2.672, 2 Os at 2.738", "bader_charge_e": -0.01}, {"element": "Os", "height_ang": 0.0, "neighbours_ang": "1 Os at 2.633, 4 Os at 2.703, 2 Os at 2.738, 2 Os at 2.965, 4 Os at 2.981", "bader_charge_e": 0.01}]}, "starts_on_the_coarser_mesh_r2SCAN": [{"start": "the ideal structure", "atoms": 44, "energy_mJ_per_m2": 1325, "sideways_move_from_the_ideal_ang": 0.01, "ended": "as the one given"}, {"start": "the potential's lowest", "atoms": 44, "energy_mJ_per_m2": 1325, "sideways_move_from_the_ideal_ang": 0.01}, {"start": "a shake of the best", "atoms": 44, "energy_mJ_per_m2": 1325, "sideways_move_from_the_ideal_ang": 0.01}], "perfect_crystal_r2SCAN": {"space_group": "P6_3/mmc (194)", "unstrained_cell_to_which_the_indices_refer": {"a_ang": 2.738, "b_ang": 2.738, "c_ang": 4.318, "alpha": 90.0, "beta": 90.0, "gamma": 120.0}, "bulk_modulus_at_fixed_shape_and_sites_GPa": 427, "atoms": [{"element": "Os", "neighbours_ang": "6 Os at 2.676, 6 Os at 2.738", "bader_charge_e": 0.0}]}, "structure_r2SCAN": {"space_group": "Pmmn (59)", "cell_ang": [[2.738, 0.0, 0.0], [0.0, 6.414, 0.0], [0.0, 0.0, 35.312]], "atoms_ang": ["Os 0.000 6.009 0.459", "Os 0.000 2.213 0.984", "Os 1.369 4.244 2.031", "Os 1.369 0.460 2.583", "Os 0.000 2.507 3.657", "Os 0.000 5.124 4.148", "Os 1.369 0.724 5.240", "Os 1.369 3.345 5.793", "Os 0.000 5.374 6.764", "Os 0.000 1.704 7.413", "Os 1.369 6.249 8.745", "Os 1.369 3.616 8.745", "Os 0.000 1.704 10.077", "Os 0.000 5.374 10.725", "Os 1.369 3.345 11.697", "Os 1.369 0.724 12.250", "Os 0.000 5.124 13.341", "Os 0.000 2.507 13.833", "Os 1.369 0.460 14.906", "Os 1.369 4.244 15.458", "Os 0.000 2.213 16.505", "Os 0.000 6.009 17.031", "Os 1.369 3.959 18.115", "Os 1.369 1.342 18.640", "Os 0.000 5.724 19.687", "Os 0.000 3.095 20.240", "Os 1.369 1.048 21.313", "Os 1.369 4.844 21.805", "Os 0.000 2.831 22.896", "Os 0.000 0.210 23.449", "Os 1.369 4.594 24.421", "Os 1.369 1.851 25.069", "Os 0.000 6.352 26.401", "Os 0.000 3.719 26.401", "Os 1.369 1.851 27.733", "Os 1.369 4.594 28.381", "Os 0.000 0.210 29.353", "Os 0.000 2.831 29.906", "Os 1.369 4.844 30.997", "Os 1.369 1.048 31.489", "Os 0.000 3.095 32.562", "Os 0.000 5.724 33.115", "Os 1.369 1.342 34.162", "Os 1.369 3.959 34.687"]}, "run_times": ["r²SCAN relaxation of the perfect crystal, in the DFT code (2 atoms): 24 s on 8 vCPUs (AMD EPYC).", "a search of a boundary's structures on the learned potential PET-MAD (44 atoms): 91 s on 16 vCPUs (AMD EPYC).", "r²SCAN relaxation of a fault, with single points of it and of the perfect crystal, in the DFT code (44 atoms): 3,749 s on 16 vCPUs (Intel Xeon).", "PBEsol search for the perfect crystal's volume, in the DFT code (2 atoms): 12 s on 8 vCPUs (AMD EPYC).", "PBEsol single points on r²SCAN's structures, in the DFT code (44 atoms): 801 s on 16 vCPUs (Intel Xeon).", "RPBE search for the perfect crystal's volume, in the DFT code (2 atoms): 15 s on 8 vCPUs (AMD EPYC).", "RPBE single points on r²SCAN's structures, in the DFT code (44 atoms): 854 s on 16 vCPUs (Intel Xeon).", "LDA search for the perfect crystal's volume, in the DFT code (2 atoms): 12 s on 8 vCPUs (AMD EPYC).", "LDA single points on r²SCAN's structures, in the DFT code (44 atoms): 286 s on 16 vCPUs (AMD EPYC)."]}